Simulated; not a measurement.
{"property": "how strain changes a point defect's energies", "host": "monoclinic ZrO2", "formula": "ZrO2", "defect": "Mg on a site of Zr paired with N on a site of O", "symbol": "Mg_Zr–N_O", "method": "Plane-wave PAW DFT, in a supercell of 144 sites with one k-point away from Γ, Gaussian smearing of 0.01 eV and no symmetry, at 0 K and without vibrations, dispersion or spin–orbit coupling. Each charge starts from its own lowest site, structure and spin, which a search of many sites, rebonded shapes and random moves had found in r²SCAN and HSE06, without strain and with an older build. HSE06 relaxed the atoms to 0.005 eV/Å without strain, and to 0.01 at each strain of the series. DD-r²SCAN and r²SCAN each moved the atoms again, without strain. Each method has its own lattice and elastic constants, and its cutoff's middle is 510 eV in HSE06, 570 eV in DD-r²SCAN and 570 eV in r²SCAN. DD-r²SCAN is a dielectric-dependent global hybrid on r²SCAN, whose 20.6% of exact exchange is the inverse of r²SCAN's optical permittivity. Each relaxed cell was searched for lower electronic states, with an open shell's net spin held. A strained one starts from the unstrained structure and magnetic order, so another form may come lower under strain. Dipoles come from the stress less the perfect supercell's, averaged over the defect's own symmetry. Charged formation energies have Kumagai and Oba's correction, with r²SCAN's static permittivity and its slope in the strain. Their dipoles take the band edge's own slope, in place of the program's estimated offset.", "known_error": "Against measurements, and as a share of their mean size, HSE06 missed the volumes of 12 dopants in Si, Ge, GaAs and diamond by 20% on average, the pressure shifts of 16 levels in Si, Ge, GaAs and InP by 19%, and the traceless dipoles of 6 defects in Si and diamond by 26%, with every clear sign right. Most of those levels' shifts are largely the band's own. No other host was checked, and so no oxide or nitride.", "definitions": "Strain and stress are positive in tension. The conventional cell's a lies along x and its b in the plane of x and y, and tensors are listed as xx, yy, zz, yz, xz and xy. The elastic dipole is minus the formation energy's slope in the strain, with the atoms' chemical potentials fixed. The relaxation volume is that energy's slope in the pressure, where 1 Å³ is 6.24 meV/GPa. It's the crystal's change of volume at a fixed number of sites. An atom's listed neighbours are only its nearest, and may leave out bonds that are over about a tenth longer. A charged defect's values depend on where its electrons go, and have the Fermi level tied to the valence band's top unless they name the conduction band. Where a strain splits either edge, dipoles and slopes take its mean, while the series takes the highest valence state and the lowest conduction one. Under biaxial strain the crystal is a film on the named plane with a free face, and under uniaxial stress a bar along the named direction with free sides, both by linear elasticity. The values hold only for the printed form and its copies under the host's symmetry. Any form on an unlike site or along an unlike bond wasn't strained, though it can lie close in energy and have slopes of the other sign.", "notes": ["By the search it can also take the charge -3, +3 and +5, at which it wasn't strained.", "All the methods share a supercell and k-point that needn't have the host's symmetry. Where an unpaired electron has nearly equal orbitals to choose from, that can pick one or turn the dipole."], "host_crystal": {"space_group": "P2_1/c", "a_b_c_Å": {"HSE06": [5.15, 5.197, 5.323], "DD-r²SCAN": [5.135, 5.199, 5.305], "r²SCAN": [5.153, 5.225, 5.33]}, "β_in_HSE06_degrees": 99.6, "volume_per_atom_Å3": {"HSE06": 11.71, "DD-r²SCAN": 11.65, "r²SCAN": 11.8}, "bulk_modulus_GPa": {"HSE06": 203, "DD-r²SCAN": 185, "r²SCAN": 176}, "elastic_constants_in_HSE06_GPa": {"C11": 344, "C12": 177, "C13": 107, "C15": 45, "C22": 393, "C23": 170, "C25": -6, "C33": 293, "C35": 1, "C44": 87, "C46": -10, "C55": 92, "C66": 130}, "band_gap_eV": {"HSE06": 5.3, "DD-r²SCAN": 6.02, "r²SCAN": 4.15}, "gap_under_pressure_meV_per_GPa": {"HSE06": -3.6, "DD-r²SCAN": 1.9, "r²SCAN": 0.8}, "dipole_to_add_per_unit_charge_for_the_conduction_band_in_HSE06_eV": [0.1, 3.7, -3.5, 0.0, -2.1, 0.0]}, "states": [{"charge": 2, "net_spin_μB": 1, "structure_in_HSE06": {"point_group_within_0.04_Å": "1", "in_words": "One Mg has 4 O at 1.93 to 2.02 Å and 1 N at 2.03 Å, and lies 0.82 Å from a site of Zr, which in the perfect crystal has 7 neighbours at a mean 2.15 Å. One N lies between the sites, with 2 O at 1.30 to 1.35 Å and 1 Mg at 2.03 Å. A site of O, which in the perfect crystal has 3 neighbours at a mean 2.08 Å, is empty, with 2 Zr at 2.27 to 2.31 Å and 1 Mg at 2.70 Å from its middle. The host's other largest moves are O by 0.48 Å. The largest moments, in μB, are 0.48 on N, 0.22 on O and 0.14 on O.", "nearest_atoms_Å": ["Mg 1.46 -0.09 0.30", "N -0.41 -0.72 -0.19", "O -0.68 -1.63 0.70", "O -0.37 -1.23 -1.44", "O 1.47 1.29 1.65", "O 2.28 -1.44 -0.90", "O 1.87 1.33 -1.06", "O 1.82 -1.35 1.84", "Zr -2.34 2.49 0.72", "Zr -1.91 0.13 -2.15"]}, "Bader_charges_and_volumes_in_HSE06": "Mg +1.74 e and 4.6 Å³; N +0.12 e and 10.8 Å³; the perfect host's O -1.36 e and 12.7 Å³; the perfect host's Zr +2.73 e and 9.8 Å³", "elastic_dipole_eV": {"HSE06": [7.6, 7.6, 6.4, 2.2, 2.9, -0.2], "DD-r²SCAN": [6.3, 7.5, 4.4, 2.2, 3.2, -0.2], "r²SCAN": [6.5, 7.3, 4.5, 2.0, 3.0, -0.3]}, "relaxation_volume_Å3": {"HSE06": 5.1, "DD-r²SCAN": 3.7, "r²SCAN": 4.2}, "relaxation_volume_with_the_Fermi_level_at_the_conduction_band_Å3": {"HSE06": 4.0, "DD-r²SCAN": 4.4, "r²SCAN": 4.4}, "slopes_of_the_formation_energy": {"meV_per_%_of_biaxial_strain": {"(0 0 1)": {"HSE06": -79, "DD-r²SCAN": -81, "r²SCAN": -81}}, "meV_per_%_of_strain_under_uniaxial_stress": {"[1 0 0]": {"HSE06": -22, "DD-r²SCAN": -11, "r²SCAN": -15}}}}, {"charge": 1, "net_spin_μB": 0, "structure_in_HSE06": {"point_group_within_0.1_Å": "1", "in_words": "One Mg has 4 O at 1.96 to 2.04 Å and 1 N at 1.98 Å, and lies 0.69 Å from a site of Zr, which in the perfect crystal has 7 neighbours at a mean 2.15 Å. One N lies between the sites, with 2 O at 1.41 to 1.44 Å, 1 Mg at 1.98 Å and 1 Zr at 2.31 Å. A site of O, which in the perfect crystal has 3 neighbours at a mean 2.08 Å, is empty, with 2 Zr at 2.23 to 2.24 Å and 1 Mg at 2.59 Å from its middle. The host's other largest moves are O by 0.40 Å and O by 0.35 Å.", "nearest_atoms_Å": ["Mg 1.42 -0.17 0.31", "N -0.44 -0.59 -0.23", "O -0.70 -1.59 0.72", "O -0.20 -1.23 -1.50", "O 1.54 1.23 1.68", "O 2.39 -1.49 -0.86", "O 1.90 -1.40 1.86", "O 1.96 1.28 -1.02", "Zr -1.76 0.01 -2.02", "Zr -2.26 2.41 0.73"]}, "Bader_charges_and_volumes_in_HSE06": "Mg +1.74 e and 4.6 Å³; N -0.27 e and 11.4 Å³", "elastic_dipole_eV": {"HSE06": [8.8, 2.0, -0.5, 3.4, 1.0, 0.4], "DD-r²SCAN": [8.6, 1.4, -0.9, 3.4, 1.1, 0.5], "r²SCAN": [8.6, 1.7, -0.5, 3.1, 1.1, 0.5]}, "relaxation_volume_Å3": {"HSE06": 2.7, "DD-r²SCAN": 2.5, "r²SCAN": 2.8}, "relaxation_volume_with_the_Fermi_level_at_the_conduction_band_Å3": {"HSE06": 2.1, "DD-r²SCAN": 2.8, "r²SCAN": 2.9}, "slopes_of_the_formation_energy": {"meV_per_%_of_biaxial_strain": {"(0 0 1)": {"HSE06": -108, "DD-r²SCAN": -105, "r²SCAN": -105}}, "meV_per_%_of_strain_under_uniaxial_stress": {"[1 0 0]": {"HSE06": -76, "DD-r²SCAN": -74, "r²SCAN": -73}}}}, {"charge": 0, "net_spin_μB": 1, "structure_in_HSE06": {"point_group_within_0.04_Å": "1", "in_words": "One Mg has 6 O at 2.00 to 2.28 Å and 1 N at 2.38 Å, and lies 0.29 Å from a site of Zr, which in the perfect crystal has 7 neighbours at a mean 2.15 Å. One N has 1 O at 1.36 Å and 2 Zr at 2.23 to 2.26 Å, and lies 0.71 Å from a site of O, which in the perfect crystal has 3 neighbours at a mean 2.08 Å. The host's other largest moves are O by 0.89 Å. The largest moments, in μB, are 0.61 on N and 0.20 on O.", "nearest_atoms_Å": ["Mg 0.59 0.68 0.77", "N -0.61 -0.71 -0.74", "O -0.67 -1.04 0.57", "O 1.21 1.97 2.17", "O -1.22 1.59 0.36", "O 1.63 2.02 -0.51", "Zr 0.99 -1.77 -1.88", "Zr -2.03 0.91 -1.41", "O 2.03 -0.67 -0.33", "O 1.50 -0.65 2.39"]}, "Bader_charges_and_volumes_in_HSE06": "Mg +1.77 e and 4.9 Å³; N -0.56 e and 11.3 Å³", "elastic_dipole_eV": {"HSE06": [3.6, -3.1, -0.7, 1.2, 2.9, -0.7], "DD-r²SCAN": [4.6, -4.0, 1.3, 1.5, 2.3, -0.7], "r²SCAN": [4.5, -3.5, 1.1, 1.3, 2.3, -0.6]}, "relaxation_volume_Å3": {"HSE06": 0.1, "DD-r²SCAN": 1.8, "r²SCAN": 1.7}, "slopes_of_the_formation_energy": {"meV_per_%_of_biaxial_strain": {"(0 0 1)": {"HSE06": 0, "DD-r²SCAN": 15, "r²SCAN": 10}}, "meV_per_%_of_strain_under_uniaxial_stress": {"[1 0 0]": {"HSE06": -34, "DD-r²SCAN": -51, "r²SCAN": -47}}}}], "levels": [{"transition": "(+2/+1)", "above_the_valence_band_eV": {"HSE06": 2.13, "DD-r²SCAN": 2.51, "r²SCAN": 1.38}, "growth_of_its_distance_from_the_valence_band_meV_per_GPa": {"HSE06": -15, "DD-r²SCAN": -8, "r²SCAN": -8}, "growth_of_its_distance_from_the_conduction_band_meV_per_GPa": {"HSE06": 12, "DD-r²SCAN": 10, "r²SCAN": 9}}, {"transition": "(+1/0)", "notes": ["These charges' lowest forms are different centres, on unlike sites, along unlike axes or with their parts exchanged. So this level and its shifts hold only if the defect can move from one to the other."], "above_the_valence_band_eV": {"HSE06": 2.39, "DD-r²SCAN": 2.55, "r²SCAN": 1.45}, "growth_of_its_distance_from_the_valence_band_meV_per_GPa": {"HSE06": -16, "DD-r²SCAN": -5, "r²SCAN": -7}, "growth_of_its_distance_from_the_conduction_band_meV_per_GPa": {"HSE06": 12, "DD-r²SCAN": 6, "r²SCAN": 8}}], "agreement_of_the_methods": "Each of the defect's volumes and slopes has 3 methods. Of the 15 that aren't close to zero, they agree on every sign, and their range is a median 29% of the largest size. They agree on the order of the charges' volumes.", "series_in_HSE06": {"hydrostatic_pressure": {"volume_change_%": [-1.5, 0.0, 1.5], "pressure_GPa": [2.91, 0.0, -3.05], "band_gap_eV": [5.294, 5.296, 5.311], "charge_+2": {"change_in_formation_energy_meV": [84, 0, -112], "the_same_at_the_conduction_band_meV": [80, 0, -82], "mean_distance_from_Mg_to_its_4_nearest_O_Å": [1.974, 1.986, 1.999], "mean_distance_from_N_to_its_2_nearest_O_Å": [1.324, 1.324, 1.325]}, "charge_+1": {"change_in_formation_energy_meV": [49, 0, -55], "the_same_at_the_conduction_band_meV": [47, 0, -40], "mean_distance_from_Mg_to_its_4_nearest_O_Å": [1.999, 2.012, 2.026], "mean_distance_from_N_to_its_2_nearest_O_Å": [1.424, 1.424, 1.425]}, "charge_0": {"change_in_formation_energy_meV": [17, 0, 4], "mean_distance_from_Mg_to_its_4_nearest_O_Å": [2.073, 2.084, 2.095], "mean_distance_from_N_to_its_1_nearest_O_Å": [1.356, 1.356, 1.356]}, "(+2/+1)_above_the_valence_band_eV": [2.099, 2.134, 2.191], "(+1/0)_between_different_centres_above_the_valence_band_eV": [2.356, 2.388, 2.447]}, "biaxial_strain_on_(0 0 1)": {"strain_%": [-2.0, -1.0, 0.0, 1.0, 2.0], "stress_GPa": [-8.19, -4.09, 0.0, 3.97, 7.74], "volume_change_per_unit_strain": 1.05, "band_gap_eV": [5.553, 5.396, 5.296, 5.226, 5.17], "rise_of_the_valence_top_beyond_its_mean_slope_meV": [-42, -12, 0, -10, -36], "charge_+2": {"change_in_formation_energy_meV": [41, 46, 0, -104, -255], "the_same_at_the_conduction_band_meV": [555, 246, 0, -244, -507], "mean_distance_from_Mg_to_its_4_nearest_O_Å": [1.981, 1.983, 1.986, 1.992, 1.998], "mean_distance_from_N_to_its_2_nearest_O_Å": [1.324, 1.324, 1.324, 1.325, 1.325]}, "charge_+1": {"change_in_formation_energy_meV": [154, 90, 0, -123, -276], "the_same_at_the_conduction_band_meV": [411, 189, 0, -193, -403], "mean_distance_from_Mg_to_its_4_nearest_O_Å": [2.006, 2.008, 2.012, 2.017, 2.023], "mean_distance_from_N_to_its_2_nearest_O_Å": [1.422, 1.423, 1.424, 1.425, 1.426]}, "charge_0": {"change_in_formation_energy_meV": [-29, -10, 0, -10, -40], "mean_distance_from_Mg_to_its_4_nearest_O_Å": [2.046, 2.065, 2.084, 2.104, 2.125], "mean_distance_from_N_to_its_1_nearest_O_Å": [1.353, 1.355, 1.356, 1.357, 1.359]}, "(+2/+1)_above_the_valence_band_eV": [2.247, 2.178, 2.134, 2.115, 2.113], "(+1/0)_between_different_centres_above_the_valence_band_eV": [2.205, 2.289, 2.388, 2.501, 2.625], "notes": ["At -2%, the two levels of the charge +1 are in reverse order, so these forms give it no stable range there, though another of its centres might."]}, "uniaxial_stress_along_[1 0 0]": {"strain_%": [-1.0, 0.0, 1.0], "stress_GPa": [-2.3, 0.0, 2.43], "volume_change_per_unit_strain": 0.47, "band_gap_eV": [5.296, 5.296, 5.285], "charge_+2": {"change_in_formation_energy_meV": [14, 0, -31], "the_same_at_the_conduction_band_meV": [14, 0, -53], "mean_distance_from_Mg_to_its_4_nearest_O_Å": [1.986, 1.986, 1.987], "mean_distance_from_N_to_its_2_nearest_O_Å": [1.325, 1.324, 1.323]}, "charge_+1": {"change_in_formation_energy_meV": [72, 0, -80], "the_same_at_the_conduction_band_meV": [72, 0, -91], "mean_distance_from_Mg_to_its_4_nearest_O_Å": [2.012, 2.012, 2.013], "mean_distance_from_N_to_its_2_nearest_O_Å": [1.425, 1.424, 1.424]}, "charge_0": {"change_in_formation_energy_meV": [37, 0, -33], "mean_distance_from_Mg_to_its_4_nearest_O_Å": [2.081, 2.084, 2.087], "mean_distance_from_N_to_its_1_nearest_O_Å": [1.355, 1.356, 1.357]}, "(+2/+1)_above_the_valence_band_eV": [2.192, 2.134, 2.085], "(+1/0)_between_different_centres_above_the_valence_band_eV": [2.353, 2.388, 2.436]}}, "run_times": ["HSE06 relaxation and search for lower states of the perfect supercell, in the DFT code (144 atoms): 37 s on one H200.", "HSE06 relaxation and search for lower states, in the DFT code, 3 runs (144 atoms): 34 to 47 s each on one H100.", "HSE06 relaxations and searches for lower states under strain of the perfect supercell, in the DFT code, 2 runs (144 atoms): 54 to 107 s each on one H100.", "HSE06 relaxations and searches for lower states under strain of the perfect supercell, in the DFT code (144 atoms): 51 s on one H200.", "HSE06 relaxations and searches for lower states under strain, in the DFT code, 3 runs (144 atoms): 199 to 272 s each on one H100.", "DD-r²SCAN relaxation and search for lower states of the perfect supercell, in the DFT code (144 atoms): 49 s on one H200.", "DD-r²SCAN relaxation and search for lower states, in the DFT code, 3 runs (144 atoms): 41 to 57 s each on one H100.", "r²SCAN relaxation and search for lower states of the perfect supercell, in the DFT code (144 atoms): 147 s on 8 vCPUs (AMD EPYC).", "r²SCAN relaxation and search for lower states, in the DFT code, 3 runs (144 atoms): 357 to 1,217 s each on 8 vCPUs (Intel Xeon)."]}